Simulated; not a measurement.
{"material": "P4/mmm TiAlN₂(001) [rock salt (100)] on I-42d AgGaS₂(101)", "family": "metals on semiconductors and insulators", "design": {"substrate": "AgGaS2", "film": "TiAlN2", "fit": 1}, "method": "One abrupt interface between two stoichiometric slabs in vacuum, at 0 K, with the film strained to the substrate. Indices are on the axes of each space group's standard setting. Each crystal was relaxed beforehand in r²SCAN+rVV10 in VASP. The learned potential PET-MAD ranked its faces and endings, and with D3 chose the arrangement, and but for magnetic metals and some other magnets set the film's thinning and inner displacements and each slab's far face, which DFT holds as they are. r²SCAN+rVV10 in our DFT code (PAW, 480 eV, dipole correction) relaxed up to 6 Å on each side of the interface, and the same atoms of each slab alone, for up to three pairs of endings. The values are those of the pair with the highest work of separation less the cost of its two cuts, which is the potential's less what the bare slabs gain in DFT. Band edges are those of the unstrained bulk crystals in HSE06, plus any spin–orbit shift from r²SCAN in VASP, lined up by the atoms' potentials in each slab's middle, and followed to the interface along any field there.", "check_against_measurements": {"summary": "The barriers were compared with published measurements on 249 pairs, whatever face was measured and with a pair's two barriers related by its measured gap, and were 0.45 eV off for electrons and 0.53 for holes (root mean square), with the largest misses on wide gaps. Their differences between two substrates under one metal beat predicting none, though for electrons only narrowly without the gaps of over 5 eV, but those between two metals on one substrate didn't: they were 0.44 eV off against 0.38, though 70% of those measured at 0.2 eV or more had the right sign. The works were compared with those of 62 pairs, mostly from liquid drops on ceramics or glass and then raised by 28% (the median by which the solid metals' calculated surface energies exceed their liquids' measured surface tensions), and were 0.76 J/m² too high on average, most of all on nitrides, SiC and diamond, and their differences were worse than predicting none (1.04 against 0.54 J/m²). The dipole is unchecked. Where two metals' barriers were calculated to differ by 0.65 eV or more, the measured difference was typically a third of that, so a ranking of metals is the calculation's, and may not hold in real contacts. The 25 electron barriers that were calculated at 0.6 eV or less, with 1.5 eV or more for holes, were 0.5 eV too low on average. About a fifth of the library was added after this comparison: most of its magnets, ordered alloys and semimetals, every crystal of over 24 atoms, and those with Pr, Nd or a noble gas. Eleven electron barriers with those metals, seven of them Cr's, were then 0.77 eV off, or 0.43 without Cr on BN, which was 2.2 eV too low. Three more were stopped unfinished.", "properties": {"electron barrier": {"bar": "missed, with an error in a change of substrate of 0.63 eV, against a bar of 0.40 and 1.31 for predicting no change", "least_change_taken_as_resolved": "0.65 eV"}, "hole barrier": {"bar": "missed, with an error in a change of substrate of 0.80 eV, against a bar of 0.40 and 1.71 for predicting no change", "least_change_taken_as_resolved": "0.8 eV"}}, "failed": {"a barrier's change between two metals on one substrate": "an error of 0.44 eV, against a bar of 0.40 and 0.38 for predicting no change", "work of separation": "an error in a change of 1.04 J/m², against a bar of 0.45 and 0.54 for predicting no change"}}, "known_limit": "Against measurements of liquid metals on crystals with a gap, this method's works of separation did worse than predicting no change. They are those of ideal, clean faces, and can be many times the measured ones, above all on diamond, SiC and nitrides. Our DFT code often warns that a k-mesh, which is shifted off Γ, lacks the crystal's symmetry. For 107 bulk crystals with that warning, the HSE06 gaps were within 0.1 eV of VASP's. Its effect on the slabs is untested.", "warnings": ["Under this face, TiAlN₂'s ordered cell has planes with unlike shares of Al and Ti, where a random alloy's are alike. So its bare levels and the values belong to this ordering and ending, and needn't be the alloy's.", "TiAlN₂ is a small ordered cell, which stands for a crystal whose mixed atoms are usually disordered.", "Nothing tests how far the two crystals would react in time, or whether this interface could be grown. Other faces, endings or oxygen contents can give very different values."], "substrate": {"formula": "AgGaS2", "space_group": "I-42d", "lattice_lengths_A": [5.735, 5.735, 10.313], "face": "(101)", "cells_in_the_ending": 1, "outer_planes_before_relaxing": "S, Ga at 0.4 Å, S at 1.1 Å, Ga at 1.7 Å", "on_the_relaxed_bare_face": "each element's outermost atom lies at a depth of 0.0 Å for S, 1.0 Å for Ga and 2.8 Å for Ag", "hse06_gap_eV": 2.27, "r2scan_rvv10_gap_without_spin_orbit_coupling_eV": 1.56, "spin_orbit_coupling_included": true, "bare_ionisation_energy_eV": 6.58, "bare_electron_affinity_eV": 4.31}, "film": {"formula": "TiAlN2", "space_group": "P4/mmm", "lattice_lengths_A": [2.923, 2.923, 4.207], "face": "(001)", "cells_in_the_ending": 1, "outer_planes_before_relaxing": "TiN, AlN at 2.1 Å", "on_the_relaxed_bare_face": "each element's outermost atom lies at a depth of 0.0 Å for N, 0.0 Å for Ti and 2.1 Å for Al", "note": "The lattice lengths are the unstrained crystal's, and the bare levels the strained film's.", "bare_work_function_eV": 1.65}, "fit": "4 cells of TiAlN₂(001) on 1 of AgGaS₂(101), with [010] along [010], in 33.8 Å² and 88 atoms; the film is strained by +0.9% and −1.9% in the plane and +0.7% along its normal", "values": {"electron_barrier_eV": 1.07, "hole_barrier_eV": 1.2, "work_of_separation_J_per_m2": 1.54, "shortest_distance_across_A": 2.6, "interface_dipole_eV": -3.74}, "standard_errors": {}, "definitions": {"electron_barrier_eV": "The substrate's conduction edge less the Fermi level.", "hole_barrier_eV": "The Fermi level less the substrate's valence edge.", "work_of_separation_J_per_m2": "The energy to part the interface into two relaxed slabs, with the film still strained.", "shortest_distance_across_A": "The shortest distance between an atom of the substrate and one of the film.", "interface_dipole_eV": "How far joining raises the film's levels against the substrate's, from where a common vacuum level puts them."}, "search": ["the learned potential PET-MAD, with D3's dispersion, relaxed 32 placings of 4 pairs of endings, and has a work of separation of 1.43 J/m² for this one", "AgGaS₂ ends, before relaxing and in one cell of its face, in S, Ga at 0.4 Å, S at 1.1 Å, Ga at 1.7 Å", "TiAlN₂ ends, before relaxing and in one cell of its face, in TiN, AlN at 2.1 Å", "TiAlN₂'s indices are on its ordered cell's axes, and its (001) is the (100) face of its parent rock salt"], "other_endings": ["in the same DFT with AgGaS₂ ending in Ag, S at 0.6 Å, Ag at 1.3 Å, S at 2.1 Å, which ranks 0.30 J/m² behind: electron barrier 0.91 eV, hole barrier 1.36 eV, dipole −3.21 eV and work of separation 1.24 J/m², with a bare ionisation energy of 6.22 eV for AgGaS₂ and Ti–S nearest across (its joined cell's furthest atom, of Ag, moved 0.85 Å)", "in the same DFT with TiAlN₂ ending in AlN, TiN at 2.1 Å, which ranks 0.74 J/m² behind: electron barrier −0.07 eV, hole barrier 2.34 eV, dipole −1.67 eV and work of separation 0.81 J/m², with a bare work function of 2.57 eV for TiAlN₂ and N–Ga nearest across (its joined cell's furthest atom, of S, moved 0.66 Å; less sure, for charge in r²SCAN's own bands and a negative barrier)"], "bonding": "shortest distance across 2.60 Å (Ti–S, the film's atom first); contacts within 1.17 times their covalent radii and 0.7 Å of both atoms' shortest: Ti–S 8.9 per nm² at 2.60–2.68 Å, Ti–Ga 5.9 per nm² at 2.66–3.14 Å", "structure": {"cell_A": [[5.735, 0.0, 0.0], [2.867, 5.9, 0.0], [0.0, 0.0, 50.4]], "symbols": "Ag S Ag S Ga S Ga S Ag S Ag S Ga S Ga S Ag S Ag S Ga S Ga S Ag S Ag S Ga S Ga S Ag S Ag S Ga S Ga S Al N Ti N Al N Ti N Al N Ti N Al N Ti N Al N Ti N Al N Ti N Al N Ti N Al N Ti N Al N Ti N Al N Ti N Al N Ti N Al N Ti N", "substrate_atoms": 40, "positions_from_the_learned_potential_A": [[2.69, 4.28, 7.46], [6.6, 5.69, 6.99], [5.45, 1.11, 8.24], [4.42, 3.37, 8.77], [5.82, 5.21, 9.03], [1.68, 1.09, 9.76], [2.86, 2.94, 10.41], [7.16, 4.65, 10.83], [5.75, 0.66, 11.63], [4.08, 2.48, 12.28], [5.73, 4.3, 12.9], [1.43, 0.33, 13.72], [2.87, 2.05, 14.16], [7.39, 3.87, 14.78], [2.87, 5.69, 15.41], [4.3, 1.51, 15.85], [5.73, 3.44, 16.66], [4.08, 5.26, 17.29], [2.87, 1.19, 17.91], [7.17, 3.12, 18.73], [2.87, 4.83, 19.17], [4.52, 0.76, 19.79], [5.73, 2.58, 20.42], [4.3, 4.3, 20.86], [2.87, 0.33, 21.67], [1.22, 2.15, 22.3], [2.87, 3.97, 22.93], [4.3, 0.0, 23.74], [5.73, 1.72, 24.18], [4.52, 3.54, 24.81], [5.73, 5.37, 25.43], [1.37, 1.11, 25.92], [2.67, 3.16, 26.52], [6.97, 5.05, 27.31], [6.05, 0.69, 28.29], [4.38, 2.62, 28.35], [5.71, 4.29, 29.05], [1.84, 0.13, 30.18], [3.5, 2.07, 30.38], [7.35, 3.75, 30.53], [2.89, 3.92, 43.32], [4.32, 5.39, 43.41], [4.32, 5.39, 41.24], [2.89, 3.92, 41.23], [2.89, 3.92, 39.15], [4.32, 5.39, 39.15], [4.32, 5.4, 37.05], [2.89, 3.92, 37.08], [2.89, 3.92, 34.97], [4.32, 5.41, 34.99], [4.33, 5.43, 32.81], [2.92, 3.93, 33.04], [5.76, 3.92, 43.32], [7.19, 5.39, 43.41], [7.19, 5.39, 41.24], [5.76, 3.92, 41.23], [5.76, 3.92, 39.15], [7.19, 5.39, 39.15], [7.19, 5.4, 37.05], [5.76, 3.92, 37.08], [5.76, 3.92, 34.96], [7.19, 5.4, 34.97], [7.19, 5.36, 32.8], [5.72, 3.92, 33.01], [2.89, 0.97, 43.32], [4.32, 2.44, 43.41], [4.32, 2.44, 41.24], [2.89, 0.97, 41.23], [2.89, 0.97, 39.15], [4.32, 2.44, 39.15], [4.32, 2.44, 37.05], [2.89, 0.97, 37.08], [2.88, 0.97, 34.97], [4.33, 2.43, 35.01], [4.32, 2.43, 32.89], [2.88, 0.95, 33.03], [5.76, 0.97, 43.32], [1.45, 2.44, 43.41], [1.46, 2.44, 41.24], [5.76, 0.97, 41.23], [5.76, 0.97, 39.15], [1.46, 2.44, 39.15], [1.45, 2.44, 37.05], [5.76, 0.97, 37.09], [5.76, 0.97, 34.93], [1.44, 2.45, 34.98], [1.46, 2.47, 32.79], [5.76, 0.97, 32.92]], "relaxed_positions_A": [[2.69, 4.28, 7.46], [6.6, 5.69, 6.99], [5.45, 1.11, 8.24], [4.42, 3.37, 8.77], [5.82, 5.21, 9.03], [1.68, 1.09, 9.76], [2.86, 2.94, 10.41], [7.16, 4.65, 10.83], [5.75, 0.66, 11.63], [4.08, 2.48, 12.28], [5.73, 4.3, 12.9], [1.43, 0.33, 13.72], [2.87, 2.05, 14.16], [7.39, 3.87, 14.78], [2.87, 5.69, 15.41], [4.3, 1.51, 15.85], [5.73, 3.44, 16.66], [4.08, 5.26, 17.29], [2.87, 1.19, 17.91], [7.17, 3.12, 18.73], [2.87, 4.83, 19.17], [4.52, 0.76, 19.79], [5.73, 2.58, 20.42], [4.3, 4.3, 20.86], [2.87, 0.33, 21.67], [1.22, 2.15, 22.3], [2.87, 3.97, 22.93], [4.3, 0.0, 23.74], [5.73, 1.72, 24.18], [4.52, 3.54, 24.81], [5.73, 5.37, 25.43], [1.37, 1.12, 25.91], [2.66, 3.17, 26.53], [6.96, 5.06, 27.32], [6.03, 0.72, 28.25], [4.38, 2.66, 28.37], [5.71, 4.34, 29.08], [1.81, 0.19, 30.17], [3.43, 2.13, 30.38], [7.36, 3.83, 30.57], [2.89, 3.91, 43.37], [4.32, 5.38, 43.46], [4.33, 5.38, 41.29], [2.89, 3.9, 41.28], [2.89, 3.9, 39.2], [4.33, 5.38, 39.2], [4.32, 5.39, 37.09], [2.89, 3.9, 37.11], [2.9, 3.91, 34.98], [4.32, 5.39, 35.01], [4.35, 5.42, 32.75], [2.93, 3.92, 33.05], [5.76, 3.91, 43.37], [7.19, 5.38, 43.46], [7.19, 5.38, 41.29], [5.76, 3.9, 41.28], [5.76, 3.9, 39.2], [7.19, 5.38, 39.2], [7.2, 5.38, 37.08], [5.76, 3.91, 37.11], [5.75, 3.91, 34.96], [7.2, 5.38, 34.99], [7.22, 5.32, 32.79], [5.73, 3.91, 33.01], [2.89, 0.96, 43.37], [4.32, 2.43, 43.46], [4.33, 2.43, 41.29], [2.89, 0.95, 41.28], [2.89, 0.95, 39.2], [4.33, 2.43, 39.2], [4.33, 2.42, 37.08], [2.89, 0.95, 37.12], [2.89, 0.94, 34.96], [4.33, 2.41, 35.03], [4.32, 2.41, 32.86], [2.89, 0.93, 33.02], [5.76, 0.96, 43.37], [1.45, 2.43, 43.46], [1.46, 2.43, 41.29], [5.76, 0.95, 41.28], [5.76, 0.95, 39.2], [1.46, 2.43, 39.2], [1.45, 2.43, 37.08], [5.76, 0.95, 37.12], [5.77, 0.95, 34.94], [1.45, 2.43, 34.99], [1.46, 2.47, 32.79], [5.77, 0.96, 32.91]], "largest_force_eV_per_A": 0.038}, "run_times": ["structure search with the learned potential PET-MAD and D3 (88 atoms): 183 s on 16 vCPUs (AMD EPYC).", "r²SCAN+rVV10 potentials and edges of a bulk crystal in our DFT code (8 atoms): 6 s on 16 vCPUs (AMD EPYC).", "HSE06 band edges of a bulk crystal in our DFT code (8 atoms): 11 s on 16 vCPUs (AMD EPYC).", "r²SCAN+rVV10 relaxation of a slab in our DFT code, 7 runs (40 to 88 atoms): 24 to 236 s each on 16 vCPUs (AMD EPYC).", "r²SCAN+rVV10 single point of a slab in our DFT code, 7 runs (40 to 88 atoms): 18 to 177 s each on 16 vCPUs (AMD EPYC)."]}